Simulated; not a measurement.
{"film": "amorphous In–Ga–Zn oxide (In:Ga:Zn = 10:1:1)", "defect": "one H in an oxygen vacancy", "series": "Single H atoms in oxygen vacancies in amorphous In–Ga–Zn oxide (In:Ga:Zn = 10:1:1), from site to site", "method": "Plane-wave PAW DFT in our DFT code, at the one k-point (¼, ¼, ¼) and at the film's own fixed lattice. r²SCAN found the structures, with the middle of a smooth cutoff at 330 eV in the searches and then at 540 eV. HSE06, DD-PBE0 and HISS are single points at those structures, at 510 eV. DD-PBE0 has 1/ε∞ = 0.25 of exact exchange, by the film's calculated ε∞, and HISS is a double range-separated hybrid. An even number of electrons was relaxed without spin, and then tested for a lower magnetic state in r²SCAN, but in the hybrids only at saddles with a narrow gap. \"HSE06, relaxed\" is no single point, but has each structure converged again in HSE06. At each charge DFT relaxed starting structures about the site, and for a full shell that stayed there a learned potential proposed more. The lowest form at the site was taken, which needn't be the lowest in the cell. Where hops were searched, it then settled, step by step, into any lower minimum that it reaches with its electrons kept, either over less than 0.2 eV or, if that minimum is no hop away, by a way no higher than its lowest hop. Values are for the settled form unless they say otherwise. Only forms with the H on metal were searched, and a hydroxyl beside trapped electrons may lie lower. Further electrons count as the defect's if a metal within 4.2 Å of the H has a good share of them, so their trap may be a new bond beside it. Some starts at −1 moved metals or an O by 1 to 3 Å to make room for one, and how fast such a form arises is unknown. The learned potential followed up only the first round of those starts, and only where that gave a new or lower form. A hop moves an O or H by over 1.5 Å to another site, or changes what an H is bonded to. It keeps any trapped electrons at every minimum and saddle on its way, and in r²SCAN has a barrier back of at least 0.15 eV. Its barrier is r²SCAN's highest saddle over the start, with no zero-point energy or correction for images. Where it has several, those within 0.1 eV of that one were tested too, and some lower ones, as where its prefactor is large. Its rate adds the waiting time over any of them that lengthens the wait by a quarter or more in some method. An untested one may still be the slowest. A rate is along that one way, and counts no time in any minimum but the start. A hop's end may fall further. A single hop may be undone, so these aren't the activation energies of diffusion. Climbing-image nudged elastic bands (NEBs) ran towards the likeliest neighbouring minima. A saddle was sought at each hump, and any that converged was relaxed down both sides, until saddles, or NEBs with no hump, joined the two ends, or a few rounds had run. The lowest hops found are given, with each sort of end in turn. Rates are from harmonic transition-state theory with quantum modes and no thermal expansion, times Skodje and Truhlar's tunnelling factor for a parabolic barrier. A prefactor is one saddle's rate divided by exp(−barrier/kT), so it includes the zero-point energy, which the barrier leaves out. Every method's rate has r²SCAN's prefactor, in which any other mode within 15 cm⁻¹ of zero counts as 15. The modes are the whole cell's, at the lower cutoff. Structures and charges are r²SCAN's. In, Ga and Zn count as bonded to O within 2.65, 2.35 and 2.5 Å, and to H within 2.45, 2.2 and 2.25. A bond to O is broken or made if it passes that by 0.15 Å on both sides. Coordinates are in Å from the O, the vacant site, the H or the middle of two H.", "film's_making": "The film is modelled by 7 cubic, periodic and stoichiometric cells of 177 atoms, with no surface and no hydrogen of their own. A learned potential cooled each from a melt, at 30 K/ps from 1,900 to 700 K, at no pressure. Most compositions were cooled more slowly, but those like this one then tend to crystallise. 1 more of this film's cells was dropped for beginning to crystallise. r²SCAN relaxed the cells to zero pressure, though a cube keeps a shear stress of about 1 GPa, and aged them: it put a vacancy (neutral, and +2) or a proton at each O, or a hydride beside each metal atom, relaxed, undid that and relaxed again, and kept any form that was over 0.04 eV lower with no O–O or metal–metal bond. A wider search can still find lower ones. A sputtered or ALD film isn't made so, and its structure may differ.", "known_errors": "At 34 sites r²SCAN's search was repeated with twice the effort and another seed. Of their 50 lowest barriers, 37 stayed within 0.05 eV. The rest moved by a median of 24%, and three several-fold, mostly as the defect began in another form. At the full cutoff and with opposite finite differences, 12 hops' r²SCAN prefactors moved by 0.08 of a decade (root mean square; 20%), but the harmonic approximation itself wasn't tested. Converged again in cells eight times as large, in r²SCAN at the lower cutoff, 61 barriers moved by 0.10 eV (root mean square; 12% of their mean), and most where the defect rearranges the film widely. Nine more had saddles whose filled level lay over r²SCAN's conduction edge or within 0.3 eV of it, and at least four of those ionised. Even with their electrons kept at the defect, the nine fell by 25% on average (17% in HSE06 at those structures), and two by over 75%. At the same structures, 31 r²SCAN barriers differed in VASP by 0.05 eV (root mean square; 6%). Against the RPA at the same structures, 36 barriers of defects with H were on average 12% lower in r²SCAN, and 7 to 8% in HSE06 and DD-PBE0, while HISS's scattered by 12%. For 24 of bare vacancies, the root mean square difference was 5% in HSE06 and DD-PBE0, 10% in r²SCAN and 14% in HISS.", "lab_check": "We found no measured barrier or rate that is known to be this defect's, so these values are unchecked. Models of films' anneals and transistors' drift that were built on like calculations have missed their tests against measurements.", "cell": {"atoms": "In60 Ga6 Zn6 O105", "side_Å": 13.34, "film's_density_g/cm³": 6.57}, "site": "cell 1, site 130 (In3), an O that was chosen at random, apart from its cell's others", "charges": [{"charge": "+1", "start": {"vacant_O_site_in_the_perfect_film": {"its_metals_(and_how_many_O_each_has)": "In at 2.09 Å (5 O), In at 2.15 Å (5 O), In at 2.18 Å (6 O)", "Bader_charge_e": -1.28, "electron's_potential_energy_over_the_mean_at_O_eV": 0.04}, "hydrogen_is": "H on metal", "hydrogen": [{"nearest_O_Å": 2.709, "its_metals": "In at 1.90 Å (5 O), In at 2.25 Å (4 O)", "Bader_charge_e": -0.47}]}, "search": "36 relaxations at neighbouring places, 18 NEBs and 25 saddles", "ionising": "It can give electrons to the conduction band, as it becomes a hydroxyl. In r²SCAN the lowest such way found has its top 1.08 eV over the start. That is only an upper bound, and has no rate, since the band lies well over its true edge at this k-point.", "hops": [{"hop": "from H on metal to a hydroxyl", "saddles_on_the_way": 1, "H_moves_Å": [2.94], "film's_change": {"furthest_move": "In by 0.29 Å", "bonds_made": "1 In–O"}, "saddle": {"its_unstable_mode_moves_most": "H", "hydrogen": [{"nearest_O_Å": 1.485, "its_metals": "In at 1.89 Å (4 O)", "Bader_charge_e": -0.07}], "atoms_within_3.5_Å_of_the_moving_H_xyz": "H 0.00 0.00 0.00; O -0.59 -0.58 -1.23; In 1.62 0.21 0.95; Zn 0.26 -2.23 -0.50; In -2.43 0.31 -0.80; O 2.15 -1.69 -0.15; O 1.18 2.52 0.49; In -1.27 -1.75 2.08; O -1.75 2.37 -0.70; O -2.81 -0.89 0.95; In -0.73 2.75 1.26; O 0.14 -3.06 1.22; O 1.14 2.08 -2.49; In -0.09 -1.20 -3.27; O 1.93 -0.97 2.75", "imaginary_wavenumber_cm⁻¹": 1078}, "end": {"hydrogen_is": "a hydroxyl", "hydrogen": [{"nearest_O_Å": 0.986, "next_O_Å": 2.05, "between_those_O_Å": 3.0, "nearest_O's_metals": "Zn at 2.16 Å (4 O), In at 2.20 Å (5 O), In at 2.22 Å (6 O)", "Bader_charge_e": 0.61}], "trapped_electrons": {"of_the_highest_filled_level": "In with 5 O has 18% (and gains 0.58 e), In with 4 O has 13% (and gains 0.40 e)", "closest_of_those_metals": "In–In at 3.18 Å, against 3.51 in the perfect film"}}, "end_over_the_start_eV": {"r²SCAN": -0.56, "HSE06": -0.53, "DD-PBE0": -0.51, "HISS": -0.24, "HSE06, relaxed": -0.52}, "barrier_eV": {"r²SCAN": 0.89, "HSE06": 0.88, "DD-PBE0": 0.89, "HISS": 1.04, "HSE06, relaxed": 0.88}, "barrier's_range_across_methods": {"eV": 0.16, "percent_of_their_mean": 17}, "repeats": [{"method": "Exact exchange with RPA correlation in our DFT code, on r²SCAN's orbitals, with a screening cutoff of 200 eV and at the same k-point and structures. The program warns of so coarse a mesh, but in one InGaZnO₄ cell a 2×2×2 one moved a level and two barriers by under 0.01 eV (about 1% of a barrier).", "barrier_eV": 0.97}], "zero-point_change_eV": -0.03, "rates": {"100 °C": {"prefactor_THz": 48.0, "log10_of_the_rate_per_second": {"r²SCAN": 1.6, "HSE06": 1.8, "DD-PBE0": 1.6, "HISS": -0.3, "HSE06, relaxed": 1.8}, "range_in_decades": 2.1, "H's_rate_over_D's": 2.4}, "250 °C": {"prefactor_THz": 27.0, "log10_of_the_rate_per_second": {"r²SCAN": 4.8, "HSE06": 5.0, "DD-PBE0": 4.8, "HISS": 3.5, "HSE06, relaxed": 4.9}, "range_in_decades": 1.5, "H's_rate_over_D's": 1.8}, "400 °C": {"prefactor_THz": 22.0, "log10_of_the_rate_per_second": {"r²SCAN": 6.7, "HSE06": 6.8, "DD-PBE0": 6.7, "HISS": 5.6, "HSE06, relaxed": 6.7}, "range_in_decades": 1.2, "H's_rate_over_D's": 1.6}}}, {"hop": "H moves among the metals", "saddles_on_the_way": 2, "H_moves_Å": [2.54], "film's_change": {"furthest_move": "O by 1.74 Å", "move_over_0.5_Å": "3 O and 1 Zn", "bonds_broken": "2 In–O and 2 Zn–O", "bonds_made": "3 In–O"}, "saddle": {"its_unstable_mode_moves_most": "H", "hydrogen": [{"nearest_O_Å": 2.65, "its_metals": "In at 1.90 Å (5 O)", "Bader_charge_e": -0.45}], "atoms_within_3.5_Å_of_the_moving_H_xyz": "H 0.00 0.00 0.00; In 0.19 -1.77 -0.67; In -1.68 -0.33 2.02; O 0.75 -2.16 1.35; O -1.66 -1.28 -1.78; O 0.92 -0.68 -2.61; In 0.59 2.43 -1.50; O -1.41 2.36 -0.98; Zn 2.32 -1.11 1.51; O 1.54 1.10 2.32; O -1.55 1.77 1.99; O -3.24 0.39 0.55; O 3.24 -1.14 -0.22; Ga -2.58 2.26 0.51; O 1.48 3.12 0.42; In -1.04 0.03 -3.34", "imaginary_wavenumber_cm⁻¹": 293}, "end": {"hydrogen_is": "H on metal", "hydrogen": [{"nearest_O_Å": 2.584, "its_metals": "In at 1.90 Å (5 O), In at 1.98 Å (5 O)", "Bader_charge_e": -0.44}]}, "end_over_the_start_eV": {"r²SCAN": 0.8, "HSE06": 0.99, "DD-PBE0": 0.99, "HISS": 1.15, "HSE06, relaxed": 1.0}, "barrier_eV": {"r²SCAN": 1.02, "HSE06": 1.19, "DD-PBE0": 1.19, "HISS": 1.35, "HSE06, relaxed": 1.21}, "barrier's_range_across_methods": {"eV": 0.33, "percent_of_their_mean": 28}, "zero-point_change_eV": -0.06, "rates": {"100 °C": {"prefactor_THz": 56.0, "log10_of_the_rate_per_second": {"r²SCAN": 0.0, "HSE06": -2.4, "DD-PBE0": -2.4, "HISS": -4.5, "HSE06, relaxed": -2.6}, "range_in_decades": 4.5, "H's_rate_over_D's": 1.4}, "250 °C": {"prefactor_THz": 44.0, "log10_of_the_rate_per_second": {"r²SCAN": 3.9, "HSE06": 2.2, "DD-PBE0": 2.2, "HISS": 0.6, "HSE06, relaxed": 2.0}, "range_in_decades": 3.2, "H's_rate_over_D's": 1.3}, "400 °C": {"prefactor_THz": 40.0, "log10_of_the_rate_per_second": {"r²SCAN": 6.0, "HSE06": 4.7, "DD-PBE0": 4.7, "HISS": 3.5, "HSE06, relaxed": 4.6}, "range_in_decades": 2.5, "H's_rate_over_D's": 1.3}}}, {"hop": "from H on metal to a hydroxyl", "saddles_on_the_way": 1, "H_moves_Å": [3.32], "film's_change": {"furthest_move": "In by 0.96 Å", "move_over_0.5_Å": "1 In", "bonds_broken": "2 In–O", "bonds_made": "1 In–O"}, "saddle": {"its_unstable_mode_moves_most": "H", "hydrogen": [{"nearest_O_Å": 1.55, "its_metals": "In at 1.94 Å (4 O), In at 2.21 Å (4 O)", "Bader_charge_e": -0.19}], "atoms_within_3.5_Å_of_the_moving_H_xyz": "H 0.00 0.00 0.00; O 1.09 -0.63 0.91; In 0.66 0.72 -1.68; In -1.91 -1.12 0.02; Zn -0.05 -0.14 2.42; O -0.59 -2.63 -0.78; O 1.34 -1.23 -2.23; O -1.91 -0.76 2.05; In 1.71 -2.51 -0.56; O 1.91 2.26 0.93; Zn -0.58 -1.82 -2.50; In 3.02 0.45 0.86; O 2.78 1.14 -1.22; O 0.31 2.87 -1.61; O -1.13 0.01 -3.13", "imaginary_wavenumber_cm⁻¹": 1190}, "end": {"hydrogen_is": "a hydroxyl", "hydrogen": [{"nearest_O_Å": 0.978, "next_O_Å": 2.17, "between_those_O_Å": 3.02, "nearest_O's_metals": "Zn at 2.01 Å (4 O), In at 2.36 Å (6 O), In at 2.46 Å (4 O)", "Bader_charge_e": 0.58}], "trapped_electrons": {"of_the_highest_filled_level": "In with 4 O has 25% (and gains 0.73 e), In with 4 O has 8% (and gains 0.24 e)", "closest_of_those_metals": "In–In at 3.28 Å, against 3.51 in the perfect film"}}, "end_over_the_start_eV": {"r²SCAN": -0.32, "HSE06": -0.38, "DD-PBE0": -0.36, "HISS": -0.2, "HSE06, relaxed": -0.37}, "barrier_eV": {"r²SCAN": 1.24, "HSE06": 1.38, "DD-PBE0": 1.39, "HISS": 1.65, "HSE06, relaxed": 1.38}, "barrier's_range_across_methods": {"eV": 0.42, "percent_of_their_mean": 30}, "zero-point_change_eV": -0.07, "rates": {"100 °C": {"prefactor_THz": 800.0, "log10_of_the_rate_per_second": {"r²SCAN": -1.8, "HSE06": -3.7, "DD-PBE0": -3.9, "HISS": -7.4, "HSE06, relaxed": -3.8}, "range_in_decades": 5.7, "H's_rate_over_D's": 2.7}, "250 °C": {"prefactor_THz": 340.0, "log10_of_the_rate_per_second": {"r²SCAN": 2.6, "HSE06": 1.3, "DD-PBE0": 1.1, "HISS": -1.4, "HSE06, relaxed": 1.2}, "range_in_decades": 4.0, "H's_rate_over_D's": 1.8}, "400 °C": {"prefactor_THz": 250.0, "log10_of_the_rate_per_second": {"r²SCAN": 5.2, "HSE06": 4.1, "DD-PBE0": 4.0, "HISS": 2.0, "HSE06, relaxed": 4.1}, "range_in_decades": 3.1, "H's_rate_over_D's": 1.6}}}]}], "note_on_the_runs": "A run of rough relaxations has up to four, with the time of all and the steps of the longest.", "run_times": ["rough r²SCAN relaxations of a search, in our DFT code, 9 runs (177 atoms): 387 to 643 s each on 8 vCPUs (AMD EPYC, Intel Xeon).", "rough r²SCAN bands, with their saddles and descents, in our DFT code, 18 runs (177 atoms): 632 to 1,841 s each on 8 vCPUs (AMD EPYC).", "r²SCAN saddle search and single point, in our DFT code, 4 runs (177 atoms): 317 to 596 s each on 8 vCPUs (AMD EPYC, Intel Xeon).", "single points in HSE06, DD-PBE0, HISS, with the search for lower states, in our DFT code, 6 runs (177 atoms): 40 to 54 s each on one H200.", "HSE06 saddle search and single point, in our DFT code, 3 runs (177 atoms): 35 to 46 s each on one H200.", "r²SCAN relaxation and single point, in our DFT code, 3 runs (177 atoms): 266 to 333 s each on 8 vCPUs (AMD EPYC).", "HSE06 relaxation and single point, in our DFT code, 3 runs (177 atoms): 25 to 32 s each on one H200.", "the whole cell's rough r²SCAN force constants, by finite differences, in our DFT code, 4 runs (177 atoms): 219 to 265 s each on one H200.", "single point with r²SCAN, then the RPA, in our DFT code, 2 runs (177 atoms): 106 to 112 s each on one H200."]}